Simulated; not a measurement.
{"formula": "RhNb3(PO4)6", "space_group": "R3", "property": "orbital make-up of the electronic states", "method": {"name": "r²SCAN, with Löwdin's projections of the states", "program": "our DFT code", "known_error": "In our tests on 61 crystals, our DFT code and VASP agreed within 0.05 eV on a centre and 1 point on a share nine times in ten, but another choice of orbitals often changes a share by 10 to 60% of itself, and typically moves a centre by 0.1 eV, or by 0.3 for an early metal's d and 0.7 for a metal's p."}, "notes": ["Our DFT code projects the states on free atoms' orbitals, made orthogonal by Löwdin's method, and our own script averages over energy, so counts and shares are approximate.", "A shell's centre is the mean energy of the middle 80% of its filled states, over all its element's atoms, and its marks are the means around their 10% and 90% points. Its count includes its share of the bonds, so a formally empty shell has one too.", "What a shell has below the lowest energy that is counted, as in the 2s bands of N, O and F, is left out, so its count can be short.", "Energies are from the valence-band top, and states are counted down to −12 eV. A shell may have gaps between its marks, so its centre is a mean and needn't be a level. Weight in a distant band can pull a mark far out, and the centre too.", "The shares of the highest filled and the lowest empty state are means over any states that are degenerate with them. Those within 0.3 eV can differ, since a flatter band nearby can outweigh that state.", "The rest of the states lies in shells that aren't named, such as most elements' outer s, or in no orbital, as between the atoms. Most metals' empty p shells aren't projected on, so their neighbours' counts and shares take in part of that weight.", "The remaining notes are on the crystal's structure and ground state.", "In our tests on compounds of Rh, Ir, Pd, Pt or Au with oxygen or a halogen, the gap in r²SCAN was typically 30 to 50% narrower than HSE06's, which may itself be too wide."], "structure": {"cell": {"a": 8.567, "c": 22.302}, "sites": [["Rh", "3a", 0, 0, 0.0021], ["Nb", "3a", 0, 0, 0.217], ["Nb", "3a", 0, 0, 0.4987], ["Nb", "3a", 0, 0, 0.7131], ["P", "9b", 0.0056, 0.2798, 0.1044], ["P", "9b", 0.0082, 0.7183, 0.6076], ["O", "9b", 0.001, 0.8131, 0.2661], ["O", "9b", 0.0073, 0.8185, 0.5504], ["O", "9b", 0.0586, 0.2168, 0.7595], ["O", "9b", 0.0746, 0.2202, 0.0524], ["O", "9b", 0.1466, 0.4786, 0.1162], ["O", "9b", 0.1588, 0.4743, 0.8293], ["O", "9b", 0.1774, 0.7163, 0.3271], ["O", "9b", 0.1909, 0.7384, 0.6143]], "relaxed_in": "r²SCAN", "starting_structure": "a guess, made by putting other elements into another crystal's structure, and relaxing or resizing it with learned potentials"}, "values": {"filled_shells": {"Rh 4d": {"electrons_per_atom": 7.2, "centre_eV": -1.74, "lower_mark_eV": -6.6, "upper_mark_eV": 0.0}, "Nb 4d": {"electrons_per_atom": 2.5, "centre_eV": -6.08, "lower_mark_eV": -9.8, "upper_mark_eV": -3.3}, "P 3p": {"electrons_per_atom": 1.0, "centre_eV": -6.63, "lower_mark_eV": -8.4, "upper_mark_eV": -3.4}, "O 2p": {"electrons_per_atom": 5.0, "centre_eV": -4.42, "lower_mark_eV": -8.2, "upper_mark_eV": -2.0}}, "shares_within_0.3_eV_of_the_valence_band_top_percent": {"Rh 4d": 67, "O 2p": 27, "P 3p": 2, "Nb 4d": 1, "the rest": 2}, "shares_within_0.3_eV_of_the_conduction_band_bottom_percent": {"Nb 4d": 67, "O 2p": 19, "P 3p": 5, "Rh 4d": 2, "the rest": 7}, "shares_of_the_highest_filled_state_percent": {"Rh 4d": 66, "O 2p": 29, "P 3p": 2, "Nb 4d": 1, "the rest": 2}, "shares_of_the_lowest_empty_state_percent": {"Nb 4d": 66, "O 2p": 16, "P 3p": 7, "Rh 4d": 3, "the rest": 8}}, "ground_state": {"method": "r²SCAN", "program": "our DFT code", "energy_above_hull_meV_per_atom": 0, "magnetic_order": "none"}, "run_times": {"this_property": ["Our DFT code, r²SCAN single point with density of states (34 atoms, 4×4×4 k-mesh, 8×8×8 k-mesh for the density of states): 1.7 min on 16 vCPUs (AMD EPYC)."]}}